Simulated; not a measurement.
{"material": "R3m InSe(0001) on I4₁/amd GdVO₄(100)", "family": "junctions of semiconductors and insulators", "design": {"substrate": "GdVO4", "film": "InSe R3m", "fit": 1}, "method": "One abrupt interface between two stoichiometric slabs in vacuum, at 0 K, with the film strained to the substrate. Each crystal was relaxed beforehand in r²SCAN+rVV10 in VASP. The learned potential PET-MAD ranked its faces and endings, and with D3 chose the arrangement, and but for a ferromagnet set the film's thinning and inner displacements and each slab's far face, which DFT holds as they are. r²SCAN+rVV10 in our DFT code (PAW, 480 eV, dipole correction) relaxed up to 6 Å on each side of the interface, and the same atoms of each slab alone, for up to three pairs of endings. The values are those of the pair with the highest work of separation less what its two cuts cost in the potential. Band edges are those of the unstrained bulk crystals in HSE06, plus any spin–orbit shift from r²SCAN in VASP, lined up by the atoms' potentials in each slab's middle, and followed to the interface along any field there.", "check_against_measurements": {"summary": "The valence offsets were compared with published measurements on 103 pairs, whatever face was measured, and the conduction offsets on 40, many of them derived from measured gaps. They were 0.91 and 0.93 eV off (root mean square). Half of the valence offsets were within 0.38 eV, but 19 missed by over 1 eV, and the worst by 3.9 eV. Sorted afterwards, those with a face that is said to be made neutral by a partly filled plane, or with a warning of a field, did no better than predicting no change, and those with a gap of over 6 eV were about 1.2 eV off. The work and the dipole are unchecked. About a fifth of the library was added after this comparison: most of its magnets, ordered alloys and semimetals, every crystal of over 24 atoms, and those with Pr, Nd or a noble gas.", "properties": {"valence offset": {"bar": "missed, with a mean error in a change of 0.92 eV, against a bar of 0.35 and 1.76 for predicting no change", "least_change_taken_as_resolved": "0.95 eV"}, "conduction offset": {"bar": "missed, with a mean error in a change of 0.70 eV, against a bar of 0.35 and 1.42 for predicting no change", "least_change_taken_as_resolved": "0.95 eV"}}}, "known_limit": "Where our DFT code holds a lanthanide's 4f shell in the core, it uses pslibrary's PAW files with an added f projector. That projector was set by agreement with VASP, so a repeat in VASP isn't wholly independent. Our DFT code often warns that a k-mesh, which is shifted off Γ, lacks the crystal's symmetry. For 107 bulk crystals with that warning, the HSE06 gaps were within 0.1 eV of VASP's. Its effect on the slabs is untested.", "warnings": ["The 4f electrons of Gd are held in the core, as for a trivalent atom.", "Nothing tests whether the two crystals would react, or whether this interface could be grown. Other faces, endings or oxygen contents can give very different values."], "substrate": {"formula": "GdVO4", "space_group": "I4_1/amd", "lattice_lengths_A": [7.159, 7.159, 6.317], "face": "(100)", "cells_in_the_ending": 1, "outer_planes_before_relaxing": "O₂, Gd₂V₂O₄ at 1.3 Å, O₂ at 2.6 Å", "hse06_gap_eV": 4.46, "spin_orbit_coupling_included": true, "bare_ionisation_energy_eV": 8.59, "bare_electron_affinity_eV": 4.13}, "film": {"formula": "InSe", "space_group": "R3m", "lattice_lengths_A": [4.022, 4.022, 25.297], "face": "(0001)", "cells_in_the_ending": 1, "outer_planes_before_relaxing": "Se, In at 1.3 Å", "hse06_gap_eV": 1.12, "spin_orbit_coupling_included": true, "bare_ionisation_energy_eV": 5.73, "bare_electron_affinity_eV": 4.61}, "fit": "6 cells of InSe(0001) on 2 of GdVO₄(100), with [10-10] along [010], in 90.4 Å² and 216 atoms; the film is strained by +4.7% and +2.8% in the plane and −2.6% along its normal", "values": {"valence_offset_eV": 2.75, "conduction_offset_eV": -0.59, "work_of_separation_J_per_m2": 0.29, "shortest_distance_across_A": 3.05, "interface_dipole_eV": -0.11, "alignment": "straddling (type I), with the lower conduction edge in InSe and the higher valence edge in InSe"}, "standard_errors": {}, "definitions": {"valence_offset_eV": "The film's valence edge less the substrate's.", "conduction_offset_eV": "The film's conduction edge less the substrate's.", "work_of_separation_J_per_m2": "The energy to part the interface into two relaxed slabs, with the film still strained.", "shortest_distance_across_A": "The shortest distance between an atom of the substrate and one of the film.", "interface_dipole_eV": "How far joining raises the film's levels against the substrate's, from where a common vacuum level puts them."}, "search": ["the learned potential PET-MAD, with D3's dispersion, relaxed 32 placings, and has a work of separation of 0.30 J/m² for this one", "GdVO₄ ends, before relaxing and in one cell of its face, in O₂, Gd₂V₂O₄ at 1.3 Å, O₂ at 2.6 Å", "InSe ends, before relaxing and in one cell of its face, in Se, In at 1.3 Å", "the potential has no spin, and was given Y in place of Gd"], "other_endings": [], "bonding": "shortest distance across 3.05 Å (Se–O, the film's atom first); contacts within 1.17 times their covalent radii and 0.7 Å of both atoms' shortest: none", "structure": {"cell_A": [[0.0, 7.159, 0.0], [-12.633, 0.0, 0.0], [0.0, 0.0, 57.6]], "symbols": "O O Gd Gd V V O O O O O O O O Gd Gd V V O O O O O O O O Gd Gd V V O O O O O O O O Gd Gd V V O O O O O O O O Gd Gd V V O O O O O O O O Gd Gd V V O O O O O O O O Gd Gd V V O O O O O O O O Gd Gd V V O O O O O O O O Gd Gd V V O O O O O O O O Gd Gd V V O O O O O O O O Gd Gd V V O O O O O O O O Gd Gd V V O O O O O O Se In In Se Se In In Se Se In In Se Se In In Se Se In In Se Se In In Se Se In In Se Se In In Se Se In In Se Se In In Se Se In In Se Se In In Se Se In In Se Se In In Se Se In In Se Se In In Se Se In In Se Se In In Se", "substrate_atoms": 144, "positions_from_the_learned_potential_A": [[-1.16, 3.58, 6.71], [-0.42, 0.0, 6.72], [-4.79, 7.16, 8.03], [-3.11, 3.58, 8.03], [-6.31, 3.58, 7.9], [-1.58, 7.16, 7.9], [-5.17, 2.27, 7.85], [-2.72, 1.3, 7.85], [-5.17, 4.88, 7.84], [-2.71, 5.85, 7.84], [-0.5, 7.15, 9.27], [-1.07, 3.58, 9.27], [-4.26, 7.15, 10.2], [-3.63, 3.58, 10.2], [-1.57, 3.58, 11.49], [-6.32, 7.16, 11.49], [-3.15, 7.16, 11.5], [-4.74, 3.58, 11.5], [-2.06, 5.84, 11.52], [-5.83, 4.89, 11.51], [-2.06, 1.31, 11.51], [-5.83, 2.26, 11.51], [-3.65, 3.58, 12.8], [-4.25, 7.16, 12.8], [-1.09, 3.58, 13.75], [-0.49, 0.0, 13.75], [-4.74, 0.0, 15.07], [-3.16, 3.58, 15.07], [-6.32, 3.58, 15.07], [-1.58, 0.0, 15.07], [-5.22, 2.26, 15.07], [-2.67, 1.32, 15.07], [-5.22, 4.9, 15.07], [-2.67, 5.84, 15.07], [-0.49, 0.0, 16.38], [-1.09, 3.58, 16.38], [-4.25, 0.0, 17.33], [-3.65, 3.58, 17.33], [-1.58, 3.58, 18.64], [-6.32, 0.0, 18.64], [-3.16, 0.0, 18.64], [-4.74, 3.58, 18.64], [-2.07, 5.84, 18.64], [-5.83, 4.9, 18.64], [-2.07, 1.32, 18.64], [-5.83, 2.26, 18.64], [-3.65, 3.58, 19.96], [-4.25, 7.16, 19.96], [-1.09, 3.58, 20.91], [-0.49, 0.0, 20.91], [-4.73, 0.0, 22.2], [-3.16, 3.58, 22.2], [-6.31, 3.58, 22.21], [-1.58, 0.01, 22.21], [-5.23, 2.26, 22.19], [-2.67, 1.32, 22.19], [-5.22, 4.89, 22.21], [-2.67, 5.85, 22.21], [-0.46, 0.02, 23.51], [-1.12, 3.6, 23.51], [-4.23, 0.08, 24.44], [-3.67, 3.5, 24.44], [-1.63, 3.58, 25.67], [-6.27, 7.16, 25.67], [-3.16, 7.16, 25.79], [-4.74, 3.59, 25.79], [-2.02, 5.86, 25.75], [-5.88, 4.89, 25.74], [-2.03, 1.31, 25.97], [-5.87, 2.27, 25.96], [-3.6, 3.71, 27.0], [-4.31, 7.04, 26.99], [-7.47, 3.58, 6.71], [-6.73, 0.0, 6.72], [-11.1, 7.16, 8.03], [-9.42, 3.58, 8.03], [-12.63, 3.58, 7.9], [-7.89, 7.16, 7.9], [-11.49, 2.27, 7.85], [-9.03, 1.3, 7.85], [-11.49, 4.88, 7.84], [-9.03, 5.85, 7.84], [-6.82, 7.15, 9.27], [-7.39, 3.58, 9.27], [-10.58, 7.15, 10.2], [-9.94, 3.58, 10.2], [-7.89, 3.58, 11.49], [-0.0, 7.16, 11.49], [-9.47, 7.16, 11.5], [-11.06, 3.58, 11.5], [-8.38, 5.84, 11.52], [-12.15, 4.89, 11.51], [-8.38, 1.31, 11.51], [-12.14, 2.26, 11.51], [-9.96, 3.58, 12.8], [-10.57, 7.16, 12.8], [-7.41, 3.58, 13.75], [-6.8, 0.0, 13.75], [-11.05, 0.0, 15.07], [-9.48, 3.58, 15.07], [0.0, 3.58, 15.07], [-7.9, 0.0, 15.07], [-11.54, 2.26, 15.07], [-8.99, 1.32, 15.07], [-11.54, 4.9, 15.07], [-8.99, 5.84, 15.07], [-6.8, 0.0, 16.38], [-7.41, 3.58, 16.38], [-10.57, 0.0, 17.33], [-9.96, 3.58, 17.33], [-7.9, 3.58, 18.64], [0.0, 0.0, 18.64], [-9.48, 0.0, 18.64], [-11.05, 3.58, 18.64], [-8.38, 5.84, 18.64], [-12.15, 4.9, 18.64], [-8.38, 1.32, 18.64], [-12.15, 2.26, 18.64], [-9.96, 3.58, 19.96], [-10.57, 7.16, 19.96], [-7.41, 3.58, 20.91], [-6.8, 0.0, 20.91], [-11.05, 0.0, 22.2], [-9.48, 3.58, 22.2], [-12.63, 3.59, 22.21], [-7.9, 7.16, 22.21], [-11.54, 2.27, 22.22], [-8.99, 1.31, 22.21], [-11.54, 4.9, 22.19], [-8.98, 5.84, 22.19], [-6.78, 7.14, 23.51], [-7.43, 3.56, 23.51], [-10.55, 7.08, 24.44], [-9.98, 3.66, 24.44], [-7.95, 3.58, 25.67], [-12.59, 0.0, 25.67], [-9.47, 0.01, 25.79], [-11.06, 3.58, 25.79], [-8.35, 5.85, 25.97], [-12.18, 4.89, 25.96], [-8.33, 1.31, 25.74], [-12.2, 2.28, 25.74], [-9.91, 3.46, 26.99], [-10.62, 0.13, 26.99], [-10.28, 0.61, 50.89], [-8.17, 6.59, 49.7], [-8.18, 6.58, 46.89], [-12.39, 4.18, 45.71], [-8.18, 6.58, 42.67], [-10.28, 5.4, 41.48], [-10.28, 5.39, 38.68], [-8.18, 6.57, 37.5], [-10.28, 5.38, 34.46], [-8.17, 4.2, 33.28], [-6.06, 0.61, 30.49], [-10.27, 5.37, 29.35], [-1.86, 0.61, 50.89], [-12.38, 6.59, 49.7], [-12.39, 6.58, 46.89], [-3.97, 4.18, 45.71], [-12.39, 6.58, 42.67], [-1.86, 5.4, 41.48], [-1.86, 5.39, 38.68], [-12.39, 6.57, 37.5], [-1.86, 5.38, 34.46], [-12.39, 4.2, 33.28], [-10.28, 0.63, 30.42], [-1.83, 5.4, 29.29], [-12.38, 4.19, 50.89], [-10.28, 3.01, 49.7], [-10.28, 3.0, 46.89], [-1.86, 0.6, 45.71], [-10.28, 3.0, 42.67], [-12.39, 1.82, 41.48], [-12.39, 1.81, 38.68], [-10.28, 2.99, 37.5], [-12.39, 1.8, 34.46], [-10.28, 0.63, 33.24], [-8.18, 4.19, 30.49], [-12.41, 1.82, 29.29], [-6.07, 0.61, 50.89], [-3.96, 6.59, 49.7], [-3.97, 6.58, 46.89], [-8.18, 4.18, 45.71], [-3.97, 6.58, 42.67], [-6.07, 5.4, 41.48], [-6.07, 5.39, 38.68], [-3.97, 6.57, 37.5], [-6.07, 5.38, 34.46], [-3.97, 4.21, 33.24], [-1.86, 0.63, 30.49], [-6.1, 5.38, 29.29], [-3.96, 4.19, 50.89], [-1.86, 3.01, 49.7], [-1.86, 3.0, 46.89], [-6.07, 0.6, 45.71], [-1.86, 3.0, 42.67], [-3.97, 1.82, 41.48], [-3.97, 1.81, 38.68], [-1.86, 2.99, 37.5], [-3.97, 1.8, 34.46], [-1.86, 0.62, 33.28], [-12.38, 4.21, 30.49], [-3.97, 1.79, 29.35], [-8.17, 4.19, 50.89], [-6.07, 3.01, 49.7], [-6.07, 3.0, 46.89], [-10.28, 0.6, 45.71], [-6.07, 3.0, 42.67], [-8.18, 1.82, 41.48], [-8.18, 1.81, 38.68], [-6.07, 2.99, 37.5], [-8.18, 1.8, 34.46], [-6.08, 0.62, 33.28], [-3.96, 4.21, 30.42], [-8.14, 1.8, 29.29]], "relaxed_positions_A": [[-1.16, 3.58, 6.71], [-0.42, 0.0, 6.72], [-4.79, 7.16, 8.03], [-3.11, 3.58, 8.03], [-6.31, 3.58, 7.9], [-1.58, 7.16, 7.9], [-5.17, 2.27, 7.85], [-2.72, 1.3, 7.85], [-5.17, 4.88, 7.84], [-2.71, 5.85, 7.84], [-0.5, 7.15, 9.27], [-1.07, 3.58, 9.27], [-4.26, 7.15, 10.2], [-3.63, 3.58, 10.2], [-1.57, 3.58, 11.49], [-6.32, 7.16, 11.49], [-3.15, 7.16, 11.5], [-4.74, 3.58, 11.5], [-2.06, 5.84, 11.52], [-5.83, 4.89, 11.51], [-2.06, 1.31, 11.51], [-5.83, 2.26, 11.51], [-3.65, 3.58, 12.8], [-4.25, 7.16, 12.8], [-1.09, 3.58, 13.75], [-0.49, 0.0, 13.75], [-4.74, 0.0, 15.07], [-3.16, 3.58, 15.07], [-6.32, 3.58, 15.07], [-1.58, 0.0, 15.07], [-5.22, 2.26, 15.07], [-2.67, 1.32, 15.07], [-5.22, 4.9, 15.07], [-2.67, 5.84, 15.07], [-0.49, 0.0, 16.38], [-1.09, 3.58, 16.38], [-4.25, 0.0, 17.33], [-3.65, 3.58, 17.33], [-1.58, 3.58, 18.64], [-6.32, 0.0, 18.64], [-3.16, 0.0, 18.64], [-4.74, 3.58, 18.64], [-2.07, 5.84, 18.64], [-5.83, 4.9, 18.64], [-2.07, 1.32, 18.64], [-5.83, 2.26, 18.64], [-3.65, 3.58, 19.96], [-4.25, 7.16, 19.96], [-1.09, 3.58, 20.91], [-0.49, 0.0, 20.91], [-4.73, -0.0, 22.24], [-3.17, 3.58, 22.24], [-6.32, 3.57, 22.22], [-1.57, 0.01, 22.22], [-5.24, 2.26, 22.2], [-2.66, 1.32, 22.2], [-5.23, 4.88, 22.23], [-2.66, 5.85, 22.23], [-0.47, 0.03, 23.53], [-1.11, 3.61, 23.53], [-4.24, 0.11, 24.48], [-3.66, 3.47, 24.48], [-1.61, 3.58, 25.75], [-6.29, 7.16, 25.75], [-3.16, 7.15, 25.83], [-4.74, 3.58, 25.83], [-2.03, 5.86, 25.73], [-5.87, 4.88, 25.73], [-2.04, 1.3, 26.03], [-5.86, 2.28, 26.03], [-3.61, 3.73, 27.04], [-4.29, 7.01, 27.04], [-7.47, 3.58, 6.71], [-6.73, 0.0, 6.72], [-11.1, 7.16, 8.03], [-9.42, 3.58, 8.03], [-12.63, 3.58, 7.9], [-7.89, 7.16, 7.9], [-11.49, 2.27, 7.85], [-9.03, 1.3, 7.85], [-11.49, 4.88, 7.84], [-9.03, 5.85, 7.84], [-6.82, 7.15, 9.27], [-7.39, 3.58, 9.27], [-10.58, 7.15, 10.2], [-9.94, 3.58, 10.2], [-7.89, 3.58, 11.49], [-0.0, 7.16, 11.49], [-9.47, 7.16, 11.5], [-11.06, 3.58, 11.5], [-8.38, 5.84, 11.52], [-12.15, 4.89, 11.51], [-8.38, 1.31, 11.51], [-12.14, 2.26, 11.51], [-9.96, 3.58, 12.8], [-10.57, 7.16, 12.8], [-7.41, 3.58, 13.75], [-6.8, 0.0, 13.75], [-11.05, 0.0, 15.07], [-9.48, 3.58, 15.07], [0.0, 3.58, 15.07], [-7.9, 0.0, 15.07], [-11.54, 2.26, 15.07], [-8.99, 1.32, 15.07], [-11.54, 4.9, 15.07], [-8.99, 5.84, 15.07], [-6.8, 0.0, 16.38], [-7.41, 3.58, 16.38], [-10.57, 0.0, 17.33], [-9.96, 3.58, 17.33], [-7.9, 3.58, 18.64], [0.0, 0.0, 18.64], [-9.48, 0.0, 18.64], [-11.05, 3.58, 18.64], [-8.38, 5.84, 18.64], [-12.15, 4.9, 18.64], [-8.38, 1.32, 18.64], [-12.15, 2.26, 18.64], [-9.96, 3.58, 19.96], [-10.57, 7.16, 19.96], [-7.41, 3.58, 20.91], [-6.8, 0.0, 20.91], [-11.04, 0.0, 22.24], [-9.49, 3.58, 22.24], [-12.64, 3.59, 22.22], [-7.89, 7.15, 22.22], [-11.55, 2.27, 22.23], [-8.98, 1.31, 22.23], [-11.56, 4.9, 22.2], [-8.97, 5.84, 22.2], [-6.79, 7.13, 23.53], [-7.42, 3.55, 23.53], [-10.55, 7.05, 24.48], [-9.98, 3.69, 24.48], [-7.93, 3.58, 25.75], [-12.6, 0.0, 25.75], [-9.48, 0.01, 25.83], [-11.05, 3.57, 25.83], [-8.35, 5.86, 26.03], [-12.18, 4.88, 26.03], [-8.34, 1.3, 25.73], [-12.19, 2.28, 25.73], [-9.92, 3.43, 27.04], [-10.61, 0.16, 27.04], [-10.27, 0.61, 50.89], [-8.17, 6.59, 49.7], [-8.17, 6.59, 46.9], [-12.38, 4.19, 45.71], [-8.17, 6.58, 42.67], [-10.28, 5.4, 41.49], [-10.28, 5.4, 38.69], [-8.17, 6.57, 37.5], [-10.28, 5.39, 34.46], [-8.17, 4.2, 33.3], [-6.06, 0.62, 30.52], [-10.27, 5.37, 29.37], [-1.85, 0.61, 50.89], [-12.38, 6.59, 49.7], [-12.38, 6.59, 46.9], [-3.96, 4.19, 45.71], [-12.38, 6.58, 42.67], [-1.86, 5.4, 41.49], [-1.86, 5.4, 38.69], [-12.38, 6.57, 37.5], [-1.86, 5.39, 34.46], [-12.39, 4.2, 33.3], [-10.28, 0.64, 30.42], [-1.81, 5.4, 29.29], [-12.38, 4.19, 50.89], [-10.27, 3.02, 49.7], [-10.28, 3.01, 46.9], [-1.86, 0.61, 45.71], [-10.28, 3.0, 42.67], [-12.38, 1.82, 41.49], [-12.38, 1.82, 38.69], [-10.28, 2.99, 37.5], [-12.38, 1.81, 34.46], [-10.28, 0.64, 33.24], [-8.17, 4.2, 30.52], [-12.43, 1.82, 29.28], [-6.06, 0.61, 50.89], [-3.96, 6.59, 49.7], [-3.96, 6.59, 46.9], [-8.17, 4.19, 45.71], [-3.96, 6.58, 42.67], [-6.07, 5.4, 41.49], [-6.07, 5.4, 38.69], [-3.96, 6.57, 37.5], [-6.07, 5.39, 34.46], [-3.96, 4.22, 33.24], [-1.86, 0.63, 30.52], [-6.12, 5.39, 29.28], [-3.96, 4.19, 50.89], [-1.85, 3.02, 49.7], [-1.86, 3.01, 46.9], [-6.07, 0.61, 45.71], [-1.86, 3.0, 42.67], [-3.96, 1.82, 41.49], [-3.96, 1.82, 38.69], [-1.86, 2.99, 37.5], [-3.96, 1.81, 34.46], [-1.85, 0.63, 33.3], [-12.38, 4.21, 30.52], [-3.97, 1.79, 29.37], [-8.17, 4.19, 50.89], [-6.06, 3.02, 49.7], [-6.07, 3.01, 46.9], [-10.28, 0.61, 45.71], [-6.07, 3.0, 42.67], [-8.17, 1.82, 41.49], [-8.17, 1.82, 38.69], [-6.07, 2.99, 37.5], [-8.17, 1.81, 34.46], [-6.07, 0.62, 33.3], [-3.96, 4.22, 30.42], [-8.12, 1.81, 29.28]], "largest_force_eV_per_A": 0.074}, "run_times": ["structure search with the learned potential PET-MAD and D3 (216 atoms): 450 s on 16 vCPUs (AMD EPYC).", "r²SCAN+rVV10 potentials and edges of a bulk crystal in our DFT code (12 atoms): 6 s on 16 vCPUs (AMD EPYC).", "HSE06 band edges of a bulk crystal in our DFT code (12 atoms): 31 s on 16 vCPUs (AMD EPYC).", "r²SCAN+rVV10 potentials and edges of a bulk crystal in our DFT code (4 atoms): 8 s on 16 vCPUs (Intel Xeon).", "HSE06 band edges of a bulk crystal in our DFT code (4 atoms): 13 s on 16 vCPUs (AMD EPYC).", "r²SCAN+rVV10 relaxation of a slab in our DFT code, 3 runs (144 to 216 atoms): 453 to 3,777 s each on 16 vCPUs (AMD EPYC).", "r²SCAN+rVV10 single point of a slab in our DFT code (216 atoms): 816 s on 60 vCPUs (AMD EPYC).", "r²SCAN+rVV10 single point of a slab in our DFT code (144 atoms): 287 s on 16 vCPUs (AMD EPYC).", "r²SCAN+rVV10 relaxation of a slab in our DFT code (72 atoms): 40 s on 16 vCPUs (AMD EPYC).", "r²SCAN+rVV10 single point of a slab in our DFT code (72 atoms): 107 s on 16 vCPUs (Intel Xeon)."]}